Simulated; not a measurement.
{"series": "Adsorption of the methylaluminium chlorides on fluorinated anatase TiO₂(001), with 4.7 terminal F per nm²", "what_changes": "the number of Cl", "about": "These values are gathered from the members' own records, and the series may have further members that aren't given here. A pair of members is compared in the methods that have both. The methods disagree on it if two put it in opposite orders, each by more than any stated margin, and it's otherwise too close to tell if one is within that margin. Signs are counted likewise. A percentage is null where the mean size is within the margin. Agreement between methods doesn't show that they're right.", "quantities": [{"quantity": "adsorption energy, in eV", "methods_and_checks": ["Plane-wave PAW DFT, with one adsorbate in a periodic slab's cell. A learned potential proposed the poses, r²SCAN+rVV10 relaxed the best, and the other functionals took its lowest structure, which they relaxed again on metals and left as it was elsewhere, so another form may be lower in them. Each value is for the lowest structure found in which the adsorbate stays whole, counted from the clean slab and the free adsorbate, and is negative for binding. A member that reacted in every start, or in effect in its lowest structure, is missing. Reactions weren't searched for and no barrier was calculated, so a member with no remark on a lower product may be only metastable too. Members can also differ in their cell, as each one's coverage shows, and unlike surfaces in their slab's thickness and in how fully they're ended."], "members": [{"member": "AlMe3", "note": "0.8 per nm²; C bonded to the surface's Ti at 2.29 Å; counted from the monomer, though its vapour can be largely dimers; the search also met a lower product of a reaction, at -3.07 eV in r²SCAN+rVV10; that product may have a partly filled band, so its energy may depend more than usual on the coverage; its class is unchecked against measurements; its own record has a doubt", "r²SCAN+rVV10": -1.48, "rev-vdW-DF2": -1.11, "RPBE-D3": -1.07, "HSE06-D3": -1.43, "ωB97M-V": -1.41}, {"member": "AlMe2Cl", "note": "0.8 per nm²; Cl bonded to the surface's Ti at 2.40 Å; counted from the monomer, though its vapour can be largely dimers; its class is unchecked against measurements", "r²SCAN+rVV10": -1.66, "rev-vdW-DF2": -1.36, "RPBE-D3": -1.15, "HSE06-D3": -1.55, "ωB97M-V": -1.57}, {"member": "AlCl3", "note": "0.8 per nm²; Cl bonded to the surface's Ti at 2.42 Å; counted from the monomer, though its vapour can be largely dimers; its class is unchecked against measurements", "r²SCAN+rVV10": -1.97, "rev-vdW-DF2": -1.43, "RPBE-D3": -0.95, "HSE06-D3": -1.62, "ωB97M-V": -1.82}], "agreement": {"margin": 0.05, "all methods": {"on_each_member's_sign": {"agree": 3, "disagree": 0}, "on_each_pair's_order": {"agree": 1, "disagree": 2}}, "rev-vdW-DF2 against r²SCAN+rVV10": {"on_each_member's_sign": {"agree": 3, "disagree": 0}, "on_each_pair's_order": {"agree": 3, "disagree": 0}, "mean_difference": 0.403, "mean_absolute_difference_as_percent_of_the_mean_size": 23.7, "mean_absolute_difference_in_changes_between_members_as_percent_of_their_mean_size": 49.0}, "RPBE-D3 against r²SCAN+rVV10": {"on_each_member's_sign": {"agree": 3, "disagree": 0}, "on_each_pair's_order": {"agree": 1, "disagree": 2}, "mean_difference": 0.647, "mean_absolute_difference_as_percent_of_the_mean_size": 38.0, "mean_absolute_difference_in_changes_between_members_as_percent_of_their_mean_size": 124.5}, "HSE06-D3 against r²SCAN+rVV10": {"on_each_member's_sign": {"agree": 3, "disagree": 0}, "on_each_pair's_order": {"agree": 3, "disagree": 0}, "mean_difference": 0.17, "mean_absolute_difference_as_percent_of_the_mean_size": 10.0, "mean_absolute_difference_in_changes_between_members_as_percent_of_their_mean_size": 61.2}, "ωB97M-V against r²SCAN+rVV10": {"on_each_member's_sign": {"agree": 3, "disagree": 0}, "on_each_pair's_order": {"agree": 3, "disagree": 0}, "mean_difference": 0.103, "mean_absolute_difference_as_percent_of_the_mean_size": 6.1, "mean_absolute_difference_in_changes_between_members_as_percent_of_their_mean_size": 16.3}}}]}